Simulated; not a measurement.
{"reaction": "Ni(CH2CHCH2)Cp + H2O2 → Ni(OOH)Cp + CH3CHCH2", "what": "Protolysis in the gas: the OOH of H2O2 takes the place of CH2CHCH2 on Ni, and that leaves with its H.", "abbreviations": {"Cp": "cyclopentadienyl, C5H5", "CH2CHCH2": "allyl"}, "about": "One reaction of two uncharged molecules in the gas. The first is a precursor for atomic layer or chemical vapour deposition, a fragment of one or the product of its earlier exchanges, and the other a co-reactant, etchant, by-product or radical that it may meet. Such reactions run where doses overlap, and are only analogues of those on a surface. The reaction was listed by rule, so the same pair may react faster in another way, and its molecules may never have been made. Each is taken as a monomer, though some, such as BH3 and many of Al's, dimerise. Formulas show which atoms are joined, and no multiple bonds.", "method": {"program": "PySCF 2.15.1, in Gaussian basis sets with density fitting. Elements beyond Kr have scalar-relativistic core potentials, and lighter ones no relativity.", "search": "The learned potential OrbMol-v2 searched each molecule's shapes, conformers and spins. It sought the path from random guesses with the bonds half made, and by drawing the free molecules together, and followed each saddle down on both sides. Isomers of one complex are taken to interconvert freely.", "structures": "The lowest few forms of each molecule and the lowest path's saddles were relaxed in ωB97X-D3(BJ), in def2-TZVP with def2-SVP on C and H. So were that path's intermediates, and the reactants' complex and the deepest one where the potential binds them by over 34 kJ/mol, in one whole spin. That functional also gave the harmonic vibrations (by finite differences), the dipoles, the Mayer bond orders and the Hirshfeld charges, whose free atoms are spherical, spin-restricted Hartree–Fock ones.", "energies": "Single points on those structures in def2-TZVPD, with no counterpoise correction. ωB97M-V is the main method, and each molecule has the spin that is lowest in it. Open shells are unrestricted, and so is a singlet saddle, pair's complex or molecule with a partly filled d shell, where ωB97X-D3(BJ) finds that lower. Those states were tested for stability only in that functional, from which the others start. The d⁰ molecules of Cr, Ru and Os were tested too, unless a doubt says otherwise, but are taken as open shells only where all four functionals prefer that by 8 kJ/mol or more, since exact exchange favours it. Other singlet molecules are restricted and untested. r²SCAN has no exact exchange, and usually puts barriers too low. Spin–orbit coupling is left out, but for the levels of free O, OH and halogen atoms, which are from separate first-order PBE0 runs in our DFT code.", "CCSD(T)": "On restricted Hartree–Fock orbitals with a frozen core, in def2-TZVPP, plus MP2's change on going to def2-QZVPP. It isn't extrapolated to a complete basis. Transition metals' outer s and p shells, and the d shells of Ga to Br and In to I, are correlated in these valence bases with no counterpoise correction, which overbinds their saddles and complexes (by up to 26 kJ/mol, or 39%, in a few tests in MP2).", "thermal_terms": "Ideal gases at 1 bar, of rigid rotors with unscaled harmonic vibrations, each in one conformer. The entropy of modes under about 100 cm⁻¹ is damped by Grimme's formula. All the methods share these terms.", "rates": "Transition-state theory from the free reactants over each saddle, with Eckart's tunnelling. That is in series with their meeting, as hard spheres 5 Å across, and with the products' parting, by detailed balance with such a meeting (or for a single product, with its falling apart at kT/h). They're forward rates, in the limit of high pressure, with any complex in a steady state. An error of 10 kJ/mol changes one eightfold at 300 °C. The shared entropies' error can be tenfold too, and isn't in the spread."}, "known_errors": ["Against measurements on small molecules, ωB97M-V missed three of our five marks. Its reaction enthalpies are off by 7 kJ/mol on average (8%) in 27 cases with no transition metal, which passed, and by 20 (24%) in 14 with one, which missed. Its 16 rates of abstraction are off threefold on average, which passed. Its 12 other rates are off twentyfold, and their changes between like cases by 106%, which missed. The worst are its only two of transition metals: Ti(NMe2)4 with NH3 is ten million times too slow, for no known reason, and Fe(CO)4 with H2, which changes spin, 20,000 times too fast. Its 20 activation energies are off by 7 kJ/mol (42%), which missed. In that order CCSD(T), which lacks that Ti case, is off by 6%, 16%, elevenfold, eightfold and 21%. Four more cases have no calculated rate. Nearly all the rates are of silanes and germanes, and none is of Mo, W, Ru, Rh or Ir, nor of an exchange between centres, a silylation, an addition to an oxo or a transfer of O.", "In 47 random cases with a rate, most of them small, a separate search from other random starts gave one over ten times higher in 1 (2%), by 300,000 times, and over ten times lower in 2.", "DFT refines only the potential's lowest saddle for a stage, unless that fails. "], "molecules": {"Ni(CH2CHCH2)Cp": {"spin": "singlet", "reacting_bonds": ["Ni–C 1.94 Å, order 0.55; summed over that group's 3 donor atoms, 1.96"], "charges_e": ["Ni +0.10"], "dipole_D": 0.98, "symmetry_number": 1}, "H2O2": {"spin": "singlet", "reacting_bonds": ["H–O 0.97 Å, order 0.98"], "dipole_D": 1.85, "symmetry_number": 2}, "Ni(OOH)Cp": {"spin": "triplet", "other_spins_over_it_kJ_mol": {"singlet, as one determinant that mixes spins (⟨S²⟩ is 0.69 in ωB97M-V), so the pure spin's gap can be twice this": {"ωB97M-V": 31.7, "PW6B95-D3(BJ)": 27.3, "PBE0-D3(BJ)": 29.8, "r²SCAN-D4": 21.1}}, "reacting_bonds": ["Ni–O 1.82 Å, order 0.78; summed over that group's 2 donor atoms, 1.04"], "charges_e": ["Ni +0.29"], "dipole_D": 2.47, "symmetry_number": 1}, "CH3CHCH2": {"spin": "singlet", "reacting_bonds": ["H–C 1.10 Å, order 0.96"], "dipole_D": 0.39, "symmetry_number": 1}}, "reaction_enthalpy_at_298_K_kJ_mol": {"ωB97M-V": 0.6, "PW6B95-D3(BJ)": -1.1, "PBE0-D3(BJ)": 6.0, "r²SCAN-D4": 31.4, "CCSD(T)": 59.9, "range": "61.0 kJ/mol, 308% of their mean size", "signs": "too near zero to tell"}, "of_which_zero_point_kJ_mol": -3.1, "reaction_entropy_at_298_K_J_mol_K": 43.2, "ωB97M-V_reaction_free_energy_at_1_bar_kJ_mol": {"100 °C": -15.3, "200 °C": -19.3, "300 °C": -23.2, "400 °C": -27.0}, "paths": [{"whole_spin": "singlet", "tries": 192, "path": "The lowest found. A lower one may exist.", "stages": [{"saddle_between": "the reactants' complex and the products' complex, by descents on the potential, whose saddle is like this one", "imaginary_mode_cm-1": "1310i", "enthalpy_over_the_free_reactants_at_298_K_kJ_mol": {"ωB97M-V": 60.8, "PW6B95-D3(BJ)": 62.3, "PBE0-D3(BJ)": 51.7, "r²SCAN-D4": 38.4, "range": "23.9 kJ/mol, 45% of their mean size", "signs": "agree"}, "of_which_zero_point_kJ_mol": -7.8, "entropy_at_298_K_J_mol_K": -162.1, "parting": ["Ni–C 2.02 Å, order 0.66; summed over that group's 3 donor atoms, 0.98", "H–O 1.21 Å, order 0.43"], "forming": ["Ni–O 1.89 Å, order 0.52; summed over that group's 2 donor atoms, 0.55", "H–C 1.41 Å, order 0.51"], "charge_on_the_first_reactants_atoms_e": 0.02, "structure_Å": "Ni 0.00 0.00 0.00; C -3.01 -0.81 0.88; H -2.96 -1.39 1.80; H -3.95 -0.89 0.31; C -2.32 0.42 0.84; H -2.65 1.18 0.12; C -1.11 0.69 1.54; H -0.88 0.04 2.40; H -0.84 1.74 1.66; C 2.08 -0.16 -0.56; H 2.73 -0.99 -0.27; C 1.22 -0.12 -1.72; H 1.14 -0.92 -2.46; C 0.57 1.13 -1.77; H -0.13 1.47 -2.53; C 0.88 1.79 -0.55; H 0.50 2.77 -0.24; C 1.88 1.03 0.16; H 2.34 1.30 1.11; O -0.78 -1.72 -0.04; H -1.93 -1.47 0.28; O -0.27 -2.53 1.02; H -0.09 -3.36 0.55"}], "lowest_complexes_found": [{"what": "the products' complex", "enthalpy_over_the_free_reactants_at_298_K_kJ_mol": {"ωB97M-V": -25.3, "PW6B95-D3(BJ)": -23.6, "PBE0-D3(BJ)": -24.2, "r²SCAN-D4": -46.7, "range": "23.1 kJ/mol, 77% of their mean size", "signs": "agree"}, "entropy_at_298_K_J_mol_K": -156.6, "parting": ["Ni–C 2.02 Å, order 0.63; summed over that group's 3 donor atoms, 1.19", "H–O 2.50 Å, order 0.00"], "forming": ["Ni–O 1.82 Å, order 0.77; summed over that group's 2 donor atoms, 0.84", "H–C 1.10 Å, order 0.95"], "charge_on_the_first_reactants_atoms_e": 0.22}]}, {"whole_spin": "triplet", "tries": 224, "path": "The lowest found. A lower one may exist.", "stages": [{"saddle_between": "the reactants' complex and the products' complex, by descents on the potential, whose saddle is like this one", "imaginary_mode_cm-1": "1211i", "enthalpy_over_the_free_reactants_at_298_K_kJ_mol": {"ωB97M-V": 59.1, "PW6B95-D3(BJ)": 62.6, "PBE0-D3(BJ)": 48.8, "r²SCAN-D4": 68.5, "range": "19.7 kJ/mol, 33% of their mean size", "signs": "agree"}, "of_which_zero_point_kJ_mol": -11.7, "entropy_at_298_K_J_mol_K": -133.3, "parting": ["Ni–C 2.12 Å, order 0.60; summed over that group's 3 donor atoms, 0.83", "H–O 1.20 Å, order 0.45"], "forming": ["Ni–O 2.03 Å, order 0.41; summed over that group's 2 donor atoms, 0.46", "H–C 1.43 Å, order 0.50"], "charge_on_the_first_reactants_atoms_e": 0.05, "spin_on_them": 1.9, "structure_Å": "Ni 0.00 0.00 0.00; C -1.92 0.52 0.72; H -2.50 -0.40 0.52; H -2.19 1.38 0.11; C -1.51 0.75 2.05; H -1.13 1.76 2.26; C -1.35 -0.22 3.05; H -2.00 -1.11 3.01; H -1.08 0.11 4.06; C 2.04 0.13 -0.82; H 2.86 -0.45 -0.39; C 1.15 -0.31 -1.83; H 1.19 -1.27 -2.35; C 0.20 0.74 -2.07; H -0.61 0.71 -2.79; C 0.51 1.81 -1.20; H -0.04 2.75 -1.11; C 1.63 1.43 -0.40; H 2.10 2.03 0.37; O 0.46 -1.28 1.51; H -0.26 -0.84 2.37; O -0.28 -2.41 1.02; H 0.38 -3.12 1.12"}]}], "rates": {"whole_spin": "triplet", "°C": [100, 200, 300, 400], "log10_rate_constant_cm3_per_molecule_and_s": {"ωB97M-V": [-21.3, -19.6, -18.4, -17.5], "PW6B95-D3(BJ)": [-21.8, -20.0, -18.7, -17.8], "PBE0-D3(BJ)": [-19.8, -18.4, -17.4, -16.7], "r²SCAN-D4": [-22.6, -20.6, -19.2, -18.3], "range": [2.8, 2.2, 1.8, 1.6]}, "ωB97M-V_log10_chance_per_collision": [-11.9, -10.2, -9.1, -8.3], "ωB97M-V_limited_at_300_°C_by": "a saddle", "ωB97M-V_tunnelling_factor_at_the_highest_saddle": [2.9, 1.9, 1.5, 1.4]}, "doubts": ["Some of these results are doubtful; see the notes after them."], "notes_on_the_results": {"doubts": ["CCSD(T) is unsure for Ni(CH2CHCH2)Cp, whose T1 diagnostic is 0.048.", "On the potential the singlet saddle's descent towards the reactants stops in a strained form, about 45 kJ/mol over them. The way between the two wasn't sought, so the barrier may be higher.", "The rate is the triplet path's, which the reactants in their lowest spins can reach only by a change of spin. That crossing wasn't calculated, and can make it far slower.", "The singlet path, which the reactants enter with no crossing, gives a log10 rate constant of -19.9 at 300 °C in ωB97M-V, which is what would remain if they never crossed on the way in."]}, "run_times": ["search over shapes, conformers and spins, with the learned potential OrbMol-v2, 4 runs (4 to 19 atoms): 14 to 191 s each on 4 vCPUs (AMD EPYC).", "ωB97X-D3(BJ) relaxations and vibrations, and single points in four functionals, in PySCF, 2 runs (14 to 19 atoms): 1,217 to 1,893 s each on 8 vCPUs (Intel Xeon).", "ωB97X-D3(BJ) relaxations and vibrations, and single points in four functionals, in PySCF, 2 runs (4 to 9 atoms): 23 to 117 s each on 4 vCPUs (AMD EPYC).", "search for a reaction's path, with the learned potential OrbMol-v2, 4 runs (23 atoms): 835 to 1,545 s each on 16 vCPUs (AMD EPYC).", "ωB97X-D3(BJ) saddle search and vibrations, and single points in four functionals, in PySCF, 2 runs (23 atoms): 2,305 to 4,632 s each on 8 vCPUs (AMD EPYC).", "ωB97X-D3(BJ) relaxation of a complex, its vibrations, and single points in four functionals, in PySCF (23 atoms): 4,176 s on 8 vCPUs (AMD EPYC).", "CCSD(T) in a triple-zeta basis, and MP2 in that and a quadruple-zeta one, in PySCF, 2 runs (14 to 19 atoms): 6,221 to 23,384 s each on 32 vCPUs (AMD EPYC, Intel Xeon).", "CCSD(T) in a triple-zeta basis, and MP2 in that and a quadruple-zeta one, in PySCF, 2 runs (4 to 9 atoms): 10 to 78 s each on 4 vCPUs (AMD EPYC, Intel Xeon)."]}